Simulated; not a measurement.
{"series": "Selective deposition: MoO₂Cl₂ [dichlorodioxomolybdenum] on a layer of BuPO₃H₂ [butylphosphonic acid] on each surface", "what_changes": "the surface", "about": "These values are gathered from the members' own records, and the series may have further members that aren't given here. A pair of members is compared in the methods that have both. The methods disagree on it if two put it in opposite orders, each by more than any stated margin, and it's otherwise too close to tell if one is within that margin. Signs are counted likewise. A percentage is null where the mean size is within the margin. Agreement between methods doesn't show that they're right.", "quantities": [{"quantity": "the whole precursor's adsorption energy on the full layer, in eV", "methods_and_checks": ["Plane-wave PAW DFT on slabs in the DFT code. Learned potentials proposed the structures, r²SCAN+rVV10 converged them, and any other method is a single point on those. Energies have no zero-point terms. Each member has the fastest of its searched reactions, by transition-state theory at 250 °C and 10 Pa, so the sort can change along the series. A product can fall back until its by-product leaves, or until a further step uses it up, which is assumed to take a second. An H atom that splits off an arriving molecule on a metal is assumed not to return. The layer is one packing in a small periodic cell, on an ideal slab, and a missing molecule repeats in every cell. A real layer has a range of gaps, and boundaries and dirt, and can spread aside to make room. A co-reactant can also change it, as by hydrolysing a silane's remaining ligands. So these numbers don't say whether a real film grows. No barrier in a layer has been checked against a measurement. Forty cases on layers were searched again, from another seed and with twice the effort. In r²SCAN+rVV10, 76 bound states moved by 0.06 eV on average (5% of the binding), and three were lower by 0.2 to 0.9 eV. 126 reactions' tops moved by 0.15 eV (13% of their mean distance from the gas's level): 12 were lower by 0.2 to 1.3 eV, and 14 higher by 0.2 to 1.0. So the fastest rate at 250 °C moved over a hundredfold on 17 of 75 faces. Both searches share their potentials and their rules for sites, and can miss the same path. These are calculated steps on ideal slabs, and no forecast of whether or where a film grows, even where the methods agree. A rule that we built on such steps called 22 of 50 published cases of selective deposition rightly (44%), where always saying “no selectivity” gets 25."], "members": [{"member": "Si(100)-(2×1), with one H on each dimer atom", "note": "Our H-terminated Si(100) is taken to keep all its H, but a dimer's loss of H₂ costs only 2.2 eV on average in r²SCAN+rVV10. So a hot face has some bare dimers, whose reactions are left out, and can outweigh those that are given.", "r²SCAN+rVV10": -0.35, "rev-vdW-DF2": -0.28, "optB88-vdW": -0.45}, {"member": "amorphous Al₂O₃ with 7.2 OH per nm²", "r²SCAN+rVV10": -0.44, "optB88-vdW": -0.56, "HSE06-D3(BJ)": -0.46, "ωB97M-V": -0.52}, {"member": "amorphous MoO₃ with 4.1 OH per nm² (a model of molybdenum's native oxide)", "rev-vdW-DF2": -0.54, "optB88-vdW": -0.73, "HSE06-D3(BJ)": -0.71, "ωB97M-V": -0.73}, {"member": "amorphous SiO₂ with 4.1 OH per nm²", "r²SCAN+rVV10": -0.87, "rev-vdW-DF2": -0.66, "optB88-vdW": -0.88, "HSE06-D3(BJ)": -0.84, "ωB97M-V": -0.94}, {"member": "bare Co(0001)", "rev-vdW-DF2": -0.37, "optB88-vdW": -0.5}, {"member": "bare Cu(111)", "r²SCAN+rVV10": -0.38, "rev-vdW-DF2": -0.3}, {"member": "bare Mo(110)", "note": "It's held by a transfer of charge, with no bond, and so this depends on its coverage.", "r²SCAN+rVV10": -0.76, "rev-vdW-DF2": -0.65, "optB88-vdW": -0.79}, {"member": "bare Pt(111)", "r²SCAN+rVV10": -0.78, "rev-vdW-DF2": -0.56, "optB88-vdW": -0.73}, {"member": "bare Ru(0001)", "note": "It's held by a transfer of charge, with no bond, and so this depends on its coverage.", "r²SCAN+rVV10": -0.83, "rev-vdW-DF2": -0.75, "optB88-vdW": -0.91}, {"member": "bare TiN(100)", "r²SCAN+rVV10": -0.52, "rev-vdW-DF2": -0.43, "optB88-vdW": -0.57}, {"member": "bare W(110)", "note": "It's held by a transfer of charge, with no bond, and so this depends on its coverage.", "rev-vdW-DF2": -0.91, "optB88-vdW": -1.13}, {"member": "bare cubic TaN(100), distorted", "note": "It's held by a transfer of charge, with no bond, and so this depends on its coverage. Our TaN(100) has only three planes, which may be too few. ", "rev-vdW-DF2": -0.65, "optB88-vdW": -0.92}, {"member": "hydroxylated monoclinic ZrO₂(-111), with 4.5 bridging OH per nm²", "r²SCAN+rVV10": -0.52, "rev-vdW-DF2": -0.44, "optB88-vdW": -0.66, "HSE06-D3(BJ)": -0.61, "ωB97M-V": -0.56}, {"member": "methylated amorphous SiO₂ (a model of SiOCH), with 2.8 Si–CH₃ and 1.4 OH per nm²", "r²SCAN+rVV10": -0.92, "rev-vdW-DF2": -0.85, "optB88-vdW": -0.98, "HSE06-D3(BJ)": -1.09, "ωB97M-V": -0.92}, {"member": "wurtzite CoO(0001) with 5.7 bridging OH per nm² (a model of cobalt's native oxide)", "note": "On the cobalt oxide, rev-vdW-DF2 and optB88-vdW nearly close the slab's gap (to 0.1 and 0.2 eV, against 0.9 in r²SCAN+rVV10 and 2.6 in HSE06-D3(BJ)), so their values there deserve less trust. For two layers' loss by heat they put the products 0.4 to 1.1 eV (18 to 36%) below r²SCAN+rVV10's, where HSE06-D3(BJ) put them 0.3 eV above.", "r²SCAN+rVV10": -1.14, "rev-vdW-DF2": -0.9, "optB88-vdW": -1.24, "HSE06-D3(BJ)": -1.28}]}, {"quantity": "the energy of the fastest reaction's top on the full layer, from the reactants, in eV"}, {"quantity": "the whole precursor's adsorption energy on the layer with one molecule missing, in eV", "methods_and_checks": ["Plane-wave PAW DFT on slabs in the DFT code. Learned potentials proposed the structures, r²SCAN+rVV10 converged them, and any other method is a single point on those. Energies have no zero-point terms. Each member has the fastest of its searched reactions, by transition-state theory at 250 °C and 10 Pa, so the sort can change along the series. A product can fall back until its by-product leaves, or until a further step uses it up, which is assumed to take a second. An H atom that splits off an arriving molecule on a metal is assumed not to return. The layer is one packing in a small periodic cell, on an ideal slab, and a missing molecule repeats in every cell. A real layer has a range of gaps, and boundaries and dirt, and can spread aside to make room. A co-reactant can also change it, as by hydrolysing a silane's remaining ligands. So these numbers don't say whether a real film grows. No barrier in a layer has been checked against a measurement. Forty cases on layers were searched again, from another seed and with twice the effort. In r²SCAN+rVV10, 76 bound states moved by 0.06 eV on average (5% of the binding), and three were lower by 0.2 to 0.9 eV. 126 reactions' tops moved by 0.15 eV (13% of their mean distance from the gas's level): 12 were lower by 0.2 to 1.3 eV, and 14 higher by 0.2 to 1.0. So the fastest rate at 250 °C moved over a hundredfold on 17 of 75 faces. Both searches share their potentials and their rules for sites, and can miss the same path. These are calculated steps on ideal slabs, and no forecast of whether or where a film grows, even where the methods agree. A rule that we built on such steps called 22 of 50 published cases of selective deposition rightly (44%), where always saying “no selectivity” gets 25."], "members": [{"member": "Si(100)-(2×1), with one H on each dimer atom", "note": "Our H-terminated Si(100) is taken to keep all its H, but a dimer's loss of H₂ costs only 2.2 eV on average in r²SCAN+rVV10. So a hot face has some bare dimers, whose reactions are left out, and can outweigh those that are given.", "r²SCAN+rVV10": -0.95, "rev-vdW-DF2": -0.7, "optB88-vdW": -0.98, "HSE06-D3(BJ)": -0.97}, {"member": "amorphous Al₂O₃ with 7.2 OH per nm²", "r²SCAN+rVV10": -1.21, "rev-vdW-DF2": -0.9, "optB88-vdW": -1.22, "HSE06-D3(BJ)": -1.22, "ωB97M-V": -1.37}, {"member": "amorphous MoO₃ with 4.1 OH per nm² (a model of molybdenum's native oxide)", "r²SCAN+rVV10": -0.68, "rev-vdW-DF2": -0.56, "optB88-vdW": -0.8, "HSE06-D3(BJ)": -0.82, "ωB97M-V": -0.76}, {"member": "amorphous SiO₂ with 4.1 OH per nm²", "r²SCAN+rVV10": -1.24, "rev-vdW-DF2": -1.09, "optB88-vdW": -1.33, "HSE06-D3(BJ)": -1.42, "ωB97M-V": -1.26}, {"member": "bare C54-TiSi₂(001)", "r²SCAN+rVV10": -1.57, "rev-vdW-DF2": -1.33, "optB88-vdW": -1.57}, {"member": "bare Co(0001)", "note": "It binds more strongly beyond a barrier to its entry.", "r²SCAN+rVV10": -0.65, "rev-vdW-DF2": -0.67, "optB88-vdW": -0.91}, {"member": "bare Cu(111)", "r²SCAN+rVV10": -0.55, "rev-vdW-DF2": -0.36, "optB88-vdW": -0.53}, {"member": "bare Mo(110)", "note": "It's held by a transfer of charge, with no bond, and so this depends on its coverage. ", "r²SCAN+rVV10": -1.17, "optB88-vdW": -1.19}, {"member": "bare Pt(111)", "r²SCAN+rVV10": -1.79, "rev-vdW-DF2": -1.45, "optB88-vdW": -1.83}, {"member": "bare Ru(0001)", "r²SCAN+rVV10": -2.64, "rev-vdW-DF2": -1.94, "optB88-vdW": -2.06}, {"member": "bare TiN(100)", "note": "It's held by a transfer of charge, with no bond, and so this depends on its coverage.", "r²SCAN+rVV10": -0.8, "rev-vdW-DF2": -0.58, "optB88-vdW": -0.87}, {"member": "bare W(110)", "note": "It binds more strongly beyond a barrier to its entry. It's held by a transfer of charge, with no bond, and so this depends on its coverage.", "r²SCAN+rVV10": -1.49, "rev-vdW-DF2": -1.16, "optB88-vdW": -1.45}, {"member": "bare cubic TaN(100), distorted", "note": "It binds more strongly beyond a barrier to its entry. It's held by a transfer of charge, with no bond, and so this depends on its coverage. Our TaN(100) has only three planes, which may be too few. ", "r²SCAN+rVV10": -1.24, "rev-vdW-DF2": -1.06, "optB88-vdW": -1.35}, {"member": "hydroxylated monoclinic ZrO₂(-111), with 4.5 bridging OH per nm²", "r²SCAN+rVV10": -1.02, "rev-vdW-DF2": -0.52, "optB88-vdW": -0.75, "HSE06-D3(BJ)": -1.02}, {"member": "wurtzite CoO(0001) with 5.7 bridging OH per nm² (a model of cobalt's native oxide)", "note": "On the cobalt oxide, rev-vdW-DF2 and optB88-vdW nearly close the slab's gap (to 0.1 and 0.2 eV, against 0.9 in r²SCAN+rVV10 and 2.6 in HSE06-D3(BJ)), so their values there deserve less trust. For two layers' loss by heat they put the products 0.4 to 1.1 eV (18 to 36%) below r²SCAN+rVV10's, where HSE06-D3(BJ) put them 0.3 eV above.", "r²SCAN+rVV10": -2.2, "rev-vdW-DF2": -1.83, "optB88-vdW": -2.11, "HSE06-D3(BJ)": -2.14}]}, {"quantity": "the energy of the fastest reaction's top on the layer with one molecule missing, from the reactants, in eV"}]}